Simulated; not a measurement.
{"property": "segregation of a dopant, solute or vacancy to a planar fault", "host": "GaN", "host_structure": "wurtzite", "fault": "prismatic stacking fault on (1 1 -2 0), with a shift of 1/2[1 -1 0 1]", "guest": "Al on a site of Ga, neutral", "series": ["Guests on sites of Ga at the prismatic stacking fault on (1 1 -2 0), with a shift of 1/2[1 -1 0 1] in wurtzite GaN"], "definition": "A segregation energy is that of the cell with the guest at a site, less that with it at the reference, 12.0 Å from the fault's middle. A negative one means that the fault binds the guest. The record is for this charge alone, which needn't be the stable one.", "method": "r²SCAN, with plane waves and PAW, in a fixed periodic cell of 240 sites, in which the faults lie 24 Å apart and the guest 10.4 Å from its images. The learned potential PET-MAD, which knows no charge, relaxed 24 starts, with the guest or its neighbours pushed off each site. r²SCAN relaxed every atom, from each ideal site, shaken and without symmetry. The plane waves faded out smoothly about a cutoff of 510 eV, with Gaussian smearing of 0.01 eV, and energies are taken to zero width. The k-mesh was 2×2×1, shifted off Γ. The DFT code's search for lower electronic states ran on each final structure, and included magnetic ones. HSE06 and PBEsol repeated the main sites as single points on r²SCAN's structures, at 480 and 480 eV. The structures were scaled by 1.000 for PBEsol, which brings the pure host to that functional's own volume. There is no spin–orbit coupling, and no vibration or temperature. Neighbours are listed out to 2.37 Å, or to 1.22 times the nearest one's distance if that is more.", "known_errors": "No segregation energy has been checked against a measurement. Wider or longer cells moved ten guests' energies by 0.003 eV (3%) on average, and at most by 0.019. A search with about three times the starts, and harder shakes, changed one of 32 cases drawn at random by over 0.01 eV: an interstitial H, by 0.08. None of those guests had a lone pair.", "segregation_energy_on_the_site_nearest_the_fault's_middle_eV": {"r2SCAN": 0.019, "HSE06": 0.009, "PBEsol": 0.01}, "agreement": "A method is within 0.01 of zero, so the sign is unsure. They span 0.01, or 79% of their mean size.", "lowest_site_near_the_fault": {"height_ang": 2.47, "segregation_energy_eV": {"r2SCAN": -0.055, "HSE06": -0.054, "PBEsol": -0.047}}, "sites": [{"height_ang": 0.92, "segregation_energy_eV": {"r2SCAN": 0.019, "HSE06": 0.009, "PBEsol": 0.01}, "r2SCAN": {"without_the_guest": {"neighbours_ang": "1 N at 1.914, 1 N at 1.942, 1 N at 1.960, 1 N at 2.017", "bader_charge_e": 1.65}, "neighbours_ang": "1 N at 1.874, 1 N at 1.894, 1 N at 1.906, 1 N at 1.937", "move_off_the_site_ang": 0.03, "bader_charge_e": 2.49, "gap_on_a_mesh_that_misses_the_band_edges_eV": 3.2}}, {"height_ang": 2.47, "segregation_energy_eV": {"r2SCAN": -0.055, "HSE06": -0.054, "PBEsol": -0.047}, "r2SCAN": {"without_the_guest": {"neighbours_ang": "1 N at 1.902, 1 N at 1.936, 1 N at 1.945, 1 N at 1.954", "bader_charge_e": 1.68}, "neighbours_ang": "1 N at 1.856, 1 N at 1.885, 1 N at 1.896, 1 N at 1.903", "move_off_the_site_ang": 0.01, "bader_charge_e": 2.5, "gap_on_a_mesh_that_misses_the_band_edges_eV": 3.2}}, {"height_ang": 4.07, "segregation_energy_eV": {"r2SCAN": 0.0}, "r2SCAN": {"without_the_guest": {"neighbours_ang": "2 N at 1.945, 2 N at 1.950", "bader_charge_e": 1.67}, "neighbours_ang": "2 N at 1.894, 2 N at 1.900", "move_off_the_site_ang": 0.01, "bader_charge_e": 2.5, "gap_on_a_mesh_that_misses_the_band_edges_eV": 3.19}}, {"height_ang": 5.66, "segregation_energy_eV": {"r2SCAN": -0.001}, "r2SCAN": {"without_the_guest": {"neighbours_ang": "3 N at 1.945, 1 N at 1.954", "bader_charge_e": 1.67}, "neighbours_ang": "3 N at 1.894, 1 N at 1.904", "move_off_the_site_ang": 0.01, "bader_charge_e": 2.5, "gap_on_a_mesh_that_misses_the_band_edges_eV": 3.19}}, {"height_ang": -10.44, "segregation_energy_eV": {"r2SCAN": 0.0}, "r2SCAN": {"without_the_guest": {"neighbours_ang": "3 N at 1.946, 1 N at 1.953", "bader_charge_e": 1.67}, "neighbours_ang": "3 N at 1.895, 1 N at 1.904", "move_off_the_site_ang": 0.0, "bader_charge_e": 2.5, "gap_on_a_mesh_that_misses_the_band_edges_eV": 3.18}}, {"height_ang": 12.03, "role": "the reference", "stands_at_eV": 0.0, "r2SCAN": {"without_the_guest": {"neighbours_ang": "3 N at 1.946, 1 N at 1.953", "bader_charge_e": 1.67}, "neighbours_ang": "3 N at 1.895, 1 N at 1.904", "move_off_the_site_ang": 0.0, "bader_charge_e": 2.5, "gap_on_a_mesh_that_misses_the_band_edges_eV": 3.18}}], "relaxation_volume_at_the_reference_from_the_cell's_pressure_r2SCAN_ang3": -2.0, "clean_fault_r2SCAN": {"energy_mJ_per_m2": 1021, "expansion_along_the_normal_ang": 0.185, "volume_for_each_site_ang3": 11.47}, "perfect_crystal_r2SCAN": {"space_group": "P6_3mc (186)", "unstrained_cell_to_which_the_indices_refer": {"a_ang": 3.184, "b_ang": 3.184, "c_ang": 5.184, "alpha": 90.0, "beta": 90.0, "gamma": 120.0}, "bulk_modulus_at_fixed_shape_and_sites_GPa": 197, "unstrained_gap_eV": 2.37}, "structures_r2SCAN": {"about": "The atoms are those nearest the guest, in Å from it, with z along the fault's normal.", "cell_ang": [[10.369, 0.0, 0.0], [0.0, 11.029, 0.0], [-2.592, 0.0, 24.063]], "at_a_height_of_0.92_ang": ["Al 0.000 0.000 0.000", "N 0.616 0.901 1.523", "N -1.893 0.062 0.004", "N 0.623 0.101 -1.798", "N 0.629 -1.832 0.022", "Ga -0.011 -1.828 -1.841", "Ga -0.017 0.003 3.143", "Ga -0.014 2.737 1.546", "Ga 2.565 0.950 1.551", "Ga -2.594 0.943 1.544", "Ga 2.572 0.036 -1.840", "Ga 2.578 -1.831 0.011", "Ga -0.015 -2.757 1.558", "Ga -2.590 0.031 -1.835", "Ga -2.594 -1.836 0.009", "N 3.237 0.074 0.003", "N -1.952 -1.883 -1.842", "Ga -0.013 0.953 -3.380"], "at_the_reference": ["Al 0.000 0.000 0.000", "N 0.618 0.896 1.551", "N 0.618 0.896 -1.551", "N 0.618 -1.792 0.000", "N -1.904 0.000 0.000", "Ga 2.578 0.917 1.587", "Ga 2.578 0.917 -1.587", "Ga 2.578 -1.833 0.000", "Ga -2.587 0.915 1.584", "Ga -2.587 0.915 -1.584", "Ga -2.587 -1.829 0.000", "Ga -0.004 0.000 -3.171", "Ga -0.004 0.000 3.172", "Ga -0.004 -2.749 -1.585", "Ga -0.004 2.748 -1.586", "Ga -0.004 -2.749 1.585", "Ga -0.004 2.748 1.586", "N 3.230 0.000 0.000"]}, "run_times": ["r²SCAN relaxation of the perfect crystal, in the DFT code (4 atoms): 12 s on 8 vCPUs (AMD EPYC).", "a search of a boundary's structures on the learned potential PET-MAD (60 atoms): 46 s on 16 vCPUs (AMD EPYC).", "r²SCAN relaxation of a fault, with single points of it and of the perfect crystal, in the DFT code (60 atoms): 368 s on 16 vCPUs (AMD EPYC).", "a search of a guest's sites and forms on the learned potential PET-MAD (240 atoms): 114 s on 16 vCPUs (AMD EPYC).", "r²SCAN runs of the wide cell without a guest, in the DFT code, 2 runs (240 atoms): 31 to 142 s each on 16 vCPUs (AMD EPYC, Intel Xeon).", "r²SCAN relaxation and single point of a guest at one site, in the DFT code, 6 runs (240 atoms): 328 to 1,174 s each on 16 vCPUs (AMD EPYC, Intel Xeon).", "HSE06 single points on r²SCAN's structures, in the DFT code (240 atoms): 4,340 s on 32 vCPUs (AMD EPYC 9755).", "PBEsol search for the perfect crystal's volume, in the DFT code (4 atoms): 4 s on 8 vCPUs (AMD EPYC).", "PBEsol single points on r²SCAN's structures, in the DFT code, 3 runs (240 atoms): 231 to 649 s each on 16 vCPUs (Intel Xeon, Intel Xeon 6975P-C)."]}